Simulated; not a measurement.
{"material": "Pmmn Cu₃Sn(100) on Pmc2₁ ScAlN₂(010) [wurtzite (10-10)]", "family": "metals on semiconductors and insulators", "design": {"substrate": "ScAlN2", "film": "Cu3Sn", "fit": 1}, "method": "One abrupt interface between two stoichiometric slabs in vacuum, at 0 K, with the film strained to the substrate. Indices are on the axes of each space group's standard setting. Each crystal was relaxed beforehand in r²SCAN+rVV10 in VASP. The learned potential PET-MAD ranked its faces and endings, and with D3 chose the arrangement, and but for magnetic metals and some other magnets set the film's thinning and inner displacements and each slab's far face, which DFT holds as they are. r²SCAN+rVV10 in our DFT code (PAW, 480 eV, dipole correction) relaxed up to 6 Å on each side of the interface, and the same atoms of each slab alone, for up to three pairs of endings. The values are those of the pair with the highest work of separation less the cost of its two cuts, which is the potential's less what the bare slabs gain in DFT. Band edges are those of the unstrained bulk crystals in HSE06, plus any spin–orbit shift from r²SCAN in VASP, lined up by the atoms' potentials in each slab's middle, and followed to the interface along any field there.", "check_against_measurements": {"summary": "The barriers were compared with published measurements on 249 pairs, whatever face was measured and with a pair's two barriers related by its measured gap, and were 0.45 eV off for electrons and 0.53 for holes (root mean square), with the largest misses on wide gaps. Their differences between two substrates under one metal beat predicting none, though for electrons only narrowly without the gaps of over 5 eV, but those between two metals on one substrate didn't: they were 0.44 eV off against 0.38, though 70% of those measured at 0.2 eV or more had the right sign. The works were compared with those of 62 pairs, mostly from liquid drops on ceramics or glass and then raised by 28% (the median by which the solid metals' calculated surface energies exceed their liquids' measured surface tensions), and were 0.76 J/m² too high on average, most of all on nitrides, SiC and diamond, and their differences were worse than predicting none (1.04 against 0.54 J/m²). The dipole is unchecked. Where two metals' barriers were calculated to differ by 0.65 eV or more, the measured difference was typically a third of that, so a ranking of metals is the calculation's, and may not hold in real contacts. The 25 electron barriers that were calculated at 0.6 eV or less, with 1.5 eV or more for holes, were 0.5 eV too low on average. About a fifth of the library was added after this comparison: most of its magnets, ordered alloys and semimetals, every crystal of over 24 atoms, and those with Pr, Nd or a noble gas. Eleven electron barriers with those metals, seven of them Cr's, were then 0.77 eV off, or 0.43 without Cr on BN, which was 2.2 eV too low. Three more were stopped unfinished.", "properties": {"electron barrier": {"bar": "missed, with an error in a change of substrate of 0.63 eV, against a bar of 0.40 and 1.31 for predicting no change", "least_change_taken_as_resolved": "0.65 eV"}, "hole barrier": {"bar": "missed, with an error in a change of substrate of 0.80 eV, against a bar of 0.40 and 1.71 for predicting no change", "least_change_taken_as_resolved": "0.8 eV"}}, "failed": {"a barrier's change between two metals on one substrate": "an error of 0.44 eV, against a bar of 0.40 and 0.38 for predicting no change", "work of separation": "an error in a change of 1.04 J/m², against a bar of 0.45 and 0.54 for predicting no change"}}, "known_limit": "Against measurements of liquid metals on crystals with a gap, this method's works of separation did worse than predicting no change. They are those of ideal, clean faces, and can be many times the measured ones, above all on diamond, SiC and nitrides.", "warnings": ["Under this face, ScAlN₂'s ordered cell has planes with unlike shares of Sc and Al, where a random alloy's are alike. So its bare levels and the values belong to this ordering and ending, and needn't be the alloy's.", "ScAlN₂ is a small ordered cell, which stands for a crystal whose mixed atoms are usually disordered. Its gap and band edges may differ from a random one's by a few tenths of an eV.", "Nothing tests how far the two crystals would react in time, or whether this interface could be grown. Other faces, endings or oxygen contents can give very different values."], "substrate": {"formula": "ScAlN2", "space_group": "Pmc2_1", "lattice_lengths_A": [3.322, 5.916, 4.934], "face": "(010)", "cells_in_the_ending": 1, "outer_planes_before_relaxing": "ScN, AlN at 1.0 Å, AlN at 2.8 Å", "on_the_relaxed_bare_face": "each element's outermost atom lies at a depth of 0.0 Å for Sc, 0.0 Å for N and 0.9 Å for Al", "hse06_gap_eV": 4.21, "r2scan_rvv10_gap_without_spin_orbit_coupling_eV": 3.37, "spin_orbit_coupling_included": false, "bare_ionisation_energy_eV": 4.51, "bare_electron_affinity_eV": 0.3}, "film": {"formula": "Cu3Sn", "space_group": "Pmmn", "lattice_lengths_A": [4.282, 5.459, 4.757], "face": "(100)", "cells_in_the_ending": 1, "outer_planes_before_relaxing": "Cu₃Sn, Cu₃Sn at 2.1 Å", "on_the_relaxed_bare_face": "each element's outermost atom lies at a depth of 0.0 Å for Sn and 0.3 Å for Cu", "note": "The lattice lengths are the unstrained crystal's, and the bare levels the strained film's.", "bare_work_function_eV": 4.72}, "fit": "3 cells of Cu₃Sn(100) on 5 of ScAlN₂(010), with [001] along [001], in 81.9 Å² and 232 atoms; the film is strained by +3.7% and +1.4% in the plane and −2.1% along its normal", "values": {"electron_barrier_eV": 2.04, "hole_barrier_eV": 2.16, "work_of_separation_J_per_m2": 1.79, "shortest_distance_across_A": 2.04, "interface_dipole_eV": 2.37}, "standard_errors": {}, "definitions": {"electron_barrier_eV": "The substrate's conduction edge less the Fermi level.", "hole_barrier_eV": "The Fermi level less the substrate's valence edge.", "work_of_separation_J_per_m2": "The energy to part the interface into two relaxed slabs, with the film still strained.", "shortest_distance_across_A": "The shortest distance between an atom of the substrate and one of the film.", "interface_dipole_eV": "How far joining raises the film's levels against the substrate's, from where a common vacuum level puts them."}, "search": ["the learned potential PET-MAD, with D3's dispersion, relaxed 32 placings, and has a work of separation of 1.96 J/m² for this one", "ScAlN₂ ends, before relaxing and in one cell of its face, in ScN, AlN at 1.0 Å, AlN at 2.8 Å", "Cu₃Sn ends, before relaxing and in one cell of its face, in Cu₃Sn, Cu₃Sn at 2.1 Å", "ScAlN₂'s indices are on its ordered cell's axes, and its (010) is the (10-10) face of its parent wurtzite"], "other_endings": [], "bonding": "shortest distance across 2.04 Å (Cu–N, the film's atom first); contacts within 1.17 times their covalent radii and 0.7 Å of both atoms' shortest: Cu–N 2.4 per nm² at 2.04 Å, Sn–N 3.7 per nm² at 2.21–2.32 Å, Cu–Sc 12.2 per nm² at 2.71–3.32 Å", "structure": {"cell_A": [[0.0, 4.934, 0.0], [-16.609, 0.0, 0.0], [0.0, 0.0, 48.0]], "symbols": "Sc N Al N N Al N Sc Sc N Al N N Al N Sc Sc N Al N N Al N Sc Sc N Al N N Al N Sc Sc N Al N N Al N Sc Sc N Al N N Al N Sc Sc N Al N N Al N Sc Sc N Al N N Al N Sc Sc N Al N N Al N Sc Sc N Al N N Al N Sc Sc N Al N N Al N Sc Sc N Al N N Al N Sc Sc N Al N N Al N Sc Sc N Al N N Al N Sc Sc N Al N N Al N Sc Sc N Al N N Al N Sc Sc N Al N N Al N Sc Sc N Al N N Al N Sc Sc N Al N N Al N Sc Sc N Al N N Al N Sc Cu Cu Cu Sn Cu Cu Cu Sn Cu Cu Cu Sn Cu Cu Cu Sn Cu Cu Cu Sn Cu Cu Cu Sn Cu Cu Cu Sn Cu Cu Cu Sn Cu Cu Cu Sn Cu Cu Cu Sn Cu Cu Cu Sn Cu Cu Cu Sn Cu Cu Cu Sn Cu Cu Cu Sn Cu Cu Cu Sn Cu Cu Cu Sn Cu Cu Cu Sn Cu Cu Cu Sn", "substrate_atoms": 160, "positions_from_the_learned_potential_A": [[-13.29, 4.9, 6.76], [-13.29, 2.86, 6.79], [-11.63, 2.43, 7.62], [-11.63, 0.51, 7.77], [-11.63, 2.97, 9.44], [-11.63, 4.84, 9.56], [-13.29, 0.31, 10.46], [-13.29, 2.47, 10.51], [-13.29, 0.0, 12.58], [-13.29, 2.77, 12.63], [-11.63, 2.38, 13.55], [-11.63, 0.5, 13.67], [-11.63, 2.96, 15.33], [-11.63, 4.84, 15.44], [-13.29, 0.31, 16.37], [-13.29, 2.47, 16.42], [-13.29, 0.0, 18.5], [-13.29, 2.77, 18.54], [-11.63, 2.38, 19.47], [-11.63, 0.5, 19.59], [-11.63, 2.96, 21.24], [-11.63, 4.84, 21.36], [-13.29, 0.31, 22.29], [-13.29, 2.47, 22.34], [-13.28, 4.93, 24.38], [-13.29, 2.78, 24.44], [-11.64, 2.38, 25.35], [-11.63, 0.5, 25.48], [-11.65, 2.97, 27.13], [-11.65, 4.86, 27.25], [-13.24, 0.34, 28.21], [-13.25, 2.47, 28.31], [-9.97, 4.9, 6.76], [-9.97, 2.86, 6.79], [-8.31, 2.43, 7.62], [-8.31, 0.51, 7.77], [-8.31, 2.97, 9.44], [-8.31, 4.84, 9.56], [-9.97, 0.31, 10.46], [-9.97, 2.47, 10.51], [-9.97, 0.0, 12.58], [-9.97, 2.77, 12.63], [-8.3, 2.38, 13.55], [-8.3, 0.5, 13.67], [-8.3, 2.96, 15.33], [-8.3, 4.84, 15.44], [-9.97, 0.31, 16.37], [-9.97, 2.47, 16.42], [-9.97, 0.0, 18.5], [-9.97, 2.77, 18.54], [-8.3, 2.38, 19.47], [-8.3, 0.5, 19.59], [-8.3, 2.96, 21.24], [-8.3, 4.84, 21.36], [-9.97, 0.31, 22.29], [-9.97, 2.47, 22.34], [-9.97, 0.0, 24.39], [-9.97, 2.77, 24.45], [-8.3, 2.38, 25.33], [-8.3, 0.51, 25.45], [-8.29, 2.98, 27.1], [-8.29, 4.86, 27.21], [-9.96, 0.35, 28.08], [-9.96, 2.5, 28.14], [-6.65, 4.9, 6.76], [-6.65, 2.86, 6.79], [-4.99, 2.43, 7.62], [-4.99, 0.51, 7.77], [-4.99, 2.97, 9.44], [-4.99, 4.84, 9.56], [-6.65, 0.31, 10.46], [-6.65, 2.47, 10.51], [-6.64, 0.0, 12.58], [-6.64, 2.77, 12.63], [-4.98, 2.38, 13.55], [-4.98, 0.5, 13.67], [-4.98, 2.96, 15.33], [-4.98, 4.84, 15.44], [-6.64, 0.31, 16.37], [-6.64, 2.47, 16.42], [-6.64, 0.0, 18.5], [-6.64, 2.77, 18.54], [-4.98, 2.38, 19.47], [-4.98, 0.5, 19.59], [-4.98, 2.96, 21.24], [-4.98, 4.84, 21.36], [-6.64, 0.31, 22.29], [-6.64, 2.47, 22.34], [-6.64, 0.0, 24.38], [-6.63, 2.78, 24.44], [-4.98, 2.38, 25.36], [-4.98, 0.5, 25.47], [-5.0, 2.97, 27.15], [-5.04, 4.86, 27.23], [-6.68, 0.35, 28.15], [-6.68, 2.47, 28.23], [-3.33, 4.9, 6.76], [-3.33, 2.86, 6.79], [-1.67, 2.43, 7.62], [-1.67, 0.51, 7.77], [-1.67, 2.97, 9.44], [-1.67, 4.84, 9.56], [-3.33, 0.31, 10.46], [-3.33, 2.47, 10.51], [-3.32, 0.0, 12.58], [-3.32, 2.77, 12.63], [-1.66, 2.38, 13.55], [-1.66, 0.5, 13.67], [-1.66, 2.96, 15.33], [-1.66, 4.84, 15.44], [-3.32, 0.31, 16.37], [-3.32, 2.47, 16.42], [-3.32, 0.0, 18.5], [-3.32, 2.77, 18.54], [-1.66, 2.38, 19.47], [-1.66, 0.5, 19.59], [-1.66, 2.96, 21.24], [-1.66, 4.84, 21.36], [-3.32, 0.31, 22.29], [-3.32, 2.47, 22.34], [-3.31, 0.01, 24.41], [-3.31, 2.78, 24.47], [-1.66, 2.39, 25.4], [-1.66, 0.51, 25.54], [-1.66, 2.99, 27.19], [-1.66, 4.88, 27.32], [-3.4, 0.35, 28.17], [-3.34, 2.51, 28.25], [-0.01, 4.9, 6.76], [-0.01, 2.86, 6.79], [-14.95, 2.43, 7.62], [-14.95, 0.51, 7.77], [-14.95, 2.97, 9.44], [-14.95, 4.84, 9.56], [-0.0, 0.31, 10.46], [-0.0, 2.47, 10.51], [0.0, 0.0, 12.58], [0.0, 2.77, 12.63], [-14.95, 2.38, 13.55], [-14.95, 0.5, 13.67], [-14.95, 2.96, 15.33], [-14.95, 4.84, 15.44], [0.0, 0.31, 16.37], [0.0, 2.47, 16.42], [0.0, 0.0, 18.5], [0.0, 2.77, 18.54], [-14.95, 2.38, 19.47], [-14.95, 0.5, 19.59], [-14.95, 2.96, 21.24], [-14.95, 4.84, 21.36], [0.0, 0.31, 22.29], [0.0, 2.47, 22.34], [-16.61, 0.01, 24.41], [-16.6, 2.78, 24.48], [-14.93, 2.38, 25.37], [-14.93, 0.5, 25.48], [-14.89, 2.96, 27.16], [-14.87, 4.86, 27.25], [-16.53, 0.35, 28.15], [-16.57, 2.52, 28.22], [-10.03, 2.12, 40.91], [-8.55, 4.22, 40.92], [-6.0, 4.21, 40.93], [-7.27, 1.77, 41.24], [-7.27, 0.1, 38.9], [-8.59, 2.7, 38.91], [-5.95, 2.69, 38.92], [-10.04, 0.24, 38.95], [-10.04, 2.07, 36.87], [-8.62, 4.24, 36.85], [-5.92, 4.24, 36.85], [-7.27, 1.78, 36.8], [-7.32, 0.01, 34.74], [-8.68, 2.72, 34.72], [-5.95, 2.77, 34.76], [-10.05, 0.23, 34.72], [-9.99, 2.03, 32.69], [-8.59, 4.27, 32.6], [-5.96, 4.26, 32.63], [-7.21, 1.73, 32.59], [-6.95, 4.9, 30.14], [-8.52, 2.78, 30.63], [-5.56, 2.72, 30.72], [-9.89, 0.27, 30.29], [-4.5, 2.12, 40.91], [-3.01, 4.22, 40.92], [-0.46, 4.21, 40.93], [-1.74, 1.77, 41.24], [-1.73, 0.1, 38.9], [-3.06, 2.7, 38.91], [-0.41, 2.69, 38.92], [-4.5, 0.24, 38.95], [-4.5, 2.07, 36.87], [-3.08, 4.24, 36.85], [-0.39, 4.24, 36.85], [-1.73, 1.78, 36.8], [-1.72, 4.78, 34.8], [-3.28, 2.78, 34.85], [-0.18, 2.76, 34.84], [-4.56, 0.27, 34.81], [-4.51, 2.02, 32.85], [-3.2, 4.29, 32.78], [-0.25, 4.24, 32.74], [-1.75, 1.76, 32.99], [-1.74, 0.06, 30.87], [-3.06, 2.7, 30.91], [-0.61, 2.67, 30.85], [-4.27, 0.26, 30.33], [-15.57, 2.12, 40.91], [-14.08, 4.22, 40.92], [-11.53, 4.21, 40.93], [-12.81, 1.77, 41.24], [-12.81, 0.1, 38.9], [-14.13, 2.7, 38.91], [-11.48, 2.69, 38.92], [-15.58, 0.24, 38.95], [-15.57, 2.07, 36.87], [-14.16, 4.24, 36.85], [-11.46, 4.24, 36.85], [-12.81, 1.78, 36.8], [-12.77, 0.08, 34.68], [-14.09, 2.76, 34.69], [-11.44, 2.74, 34.65], [-15.5, 0.26, 34.79], [-15.6, 1.98, 32.81], [-14.11, 4.33, 32.59], [-11.49, 4.38, 32.53], [-12.85, 1.86, 32.38], [-13.06, 4.77, 30.18], [-14.75, 2.83, 30.7], [-11.11, 2.83, 30.66], [-15.82, 0.31, 30.31]], "relaxed_positions_A": [[-13.29, 4.9, 6.76], [-13.29, 2.86, 6.79], [-11.63, 2.43, 7.62], [-11.63, 0.51, 7.77], [-11.63, 2.97, 9.44], [-11.63, 4.84, 9.56], [-13.29, 0.31, 10.46], [-13.29, 2.47, 10.51], [-13.29, 0.0, 12.58], [-13.29, 2.77, 12.63], [-11.63, 2.38, 13.55], [-11.63, 0.5, 13.67], [-11.63, 2.96, 15.33], [-11.63, 4.84, 15.44], [-13.29, 0.31, 16.37], [-13.29, 2.47, 16.42], [-13.29, 0.0, 18.5], [-13.29, 2.77, 18.54], [-11.63, 2.38, 19.47], [-11.63, 0.5, 19.59], [-11.63, 2.96, 21.24], [-11.63, 4.84, 21.36], [-13.29, 0.31, 22.29], [-13.29, 2.47, 22.34], [-13.29, 4.93, 24.39], [-13.3, 2.78, 24.44], [-11.64, 2.37, 25.36], [-11.64, 0.49, 25.47], [-11.65, 2.96, 27.13], [-11.65, 4.84, 27.25], [-13.24, 0.34, 28.18], [-13.25, 2.45, 28.32], [-9.97, 4.9, 6.76], [-9.97, 2.86, 6.79], [-8.31, 2.43, 7.62], [-8.31, 0.51, 7.77], [-8.31, 2.97, 9.44], [-8.31, 4.84, 9.56], [-9.97, 0.31, 10.46], [-9.97, 2.47, 10.51], [-9.97, 0.0, 12.58], [-9.97, 2.77, 12.63], [-8.3, 2.38, 13.55], [-8.3, 0.5, 13.67], [-8.3, 2.96, 15.33], [-8.3, 4.84, 15.44], [-9.97, 0.31, 16.37], [-9.97, 2.47, 16.42], [-9.97, 0.0, 18.5], [-9.97, 2.77, 18.54], [-8.3, 2.38, 19.47], [-8.3, 0.5, 19.59], [-8.3, 2.96, 21.24], [-8.3, 4.84, 21.36], [-9.97, 0.31, 22.29], [-9.97, 2.47, 22.34], [-9.98, -0.0, 24.39], [-9.98, 2.78, 24.44], [-8.3, 2.37, 25.34], [-8.31, 0.5, 25.45], [-8.3, 2.97, 27.1], [-8.3, 4.85, 27.21], [-9.97, 0.36, 28.07], [-9.96, 2.5, 28.16], [-6.65, 4.9, 6.76], [-6.65, 2.86, 6.79], [-4.99, 2.43, 7.62], [-4.99, 0.51, 7.77], [-4.99, 2.97, 9.44], [-4.99, 4.84, 9.56], [-6.65, 0.31, 10.46], [-6.65, 2.47, 10.51], [-6.64, 0.0, 12.58], [-6.64, 2.77, 12.63], [-4.98, 2.38, 13.55], [-4.98, 0.5, 13.67], [-4.98, 2.96, 15.33], [-4.98, 4.84, 15.44], [-6.64, 0.31, 16.37], [-6.64, 2.47, 16.42], [-6.64, 0.0, 18.5], [-6.64, 2.77, 18.54], [-4.98, 2.38, 19.47], [-4.98, 0.5, 19.59], [-4.98, 2.96, 21.24], [-4.98, 4.84, 21.36], [-6.64, 0.31, 22.29], [-6.64, 2.47, 22.34], [-6.64, -0.0, 24.38], [-6.64, 2.78, 24.44], [-4.99, 2.37, 25.37], [-4.99, 0.49, 25.46], [-5.02, 2.95, 27.15], [-5.05, 4.84, 27.23], [-6.69, 0.35, 28.12], [-6.69, 2.45, 28.25], [-3.33, 4.9, 6.76], [-3.33, 2.86, 6.79], [-1.67, 2.43, 7.62], [-1.67, 0.51, 7.77], [-1.67, 2.97, 9.44], [-1.67, 4.84, 9.56], [-3.33, 0.31, 10.46], [-3.33, 2.47, 10.51], [-3.32, 0.0, 12.58], [-3.32, 2.77, 12.63], [-1.66, 2.38, 13.55], [-1.66, 0.5, 13.67], [-1.66, 2.96, 15.33], [-1.66, 4.84, 15.44], [-3.32, 0.31, 16.37], [-3.32, 2.47, 16.42], [-3.32, 0.0, 18.5], [-3.32, 2.77, 18.54], [-1.66, 2.38, 19.47], [-1.66, 0.5, 19.59], [-1.66, 2.96, 21.24], [-1.66, 4.84, 21.36], [-3.32, 0.31, 22.29], [-3.32, 2.47, 22.34], [-3.31, 0.0, 24.42], [-3.31, 2.78, 24.46], [-1.66, 2.38, 25.41], [-1.66, 0.5, 25.55], [-1.67, 2.97, 27.2], [-1.67, 4.86, 27.34], [-3.42, 0.35, 28.16], [-3.36, 2.5, 28.25], [-0.01, 4.9, 6.76], [-0.01, 2.86, 6.79], [-14.95, 2.43, 7.62], [-14.95, 0.51, 7.77], [-14.95, 2.97, 9.44], [-14.95, 4.84, 9.56], [-0.0, 0.31, 10.46], [-0.0, 2.47, 10.51], [0.0, 0.0, 12.58], [0.0, 2.77, 12.63], [-14.95, 2.38, 13.55], [-14.95, 0.5, 13.67], [-14.95, 2.96, 15.33], [-14.95, 4.84, 15.44], [0.0, 0.31, 16.37], [0.0, 2.47, 16.42], [0.0, 0.0, 18.5], [0.0, 2.77, 18.54], [-14.95, 2.38, 19.47], [-14.95, 0.5, 19.59], [-14.95, 2.96, 21.24], [-14.95, 4.84, 21.36], [0.0, 0.31, 22.29], [0.0, 2.47, 22.34], [-16.62, 0.01, 24.42], [-16.61, 2.78, 24.47], [-14.94, 2.37, 25.39], [-14.94, 0.49, 25.49], [-14.9, 2.95, 27.17], [-14.88, 4.84, 27.26], [-16.53, 0.35, 28.15], [-16.58, 2.5, 28.24], [-10.03, 2.16, 40.97], [-8.54, 4.25, 40.98], [-5.99, 4.25, 40.99], [-7.26, 1.8, 41.3], [-7.26, 0.14, 38.96], [-8.59, 2.73, 38.97], [-5.94, 2.73, 38.98], [-10.03, 0.28, 39.01], [-10.03, 2.1, 36.93], [-8.61, 4.28, 36.91], [-5.91, 4.27, 36.91], [-7.26, 1.82, 36.86], [-7.32, 0.05, 34.78], [-8.67, 2.79, 34.79], [-5.98, 2.83, 34.79], [-10.05, 0.31, 34.79], [-9.98, 2.08, 32.76], [-8.62, 4.29, 32.66], [-5.96, 4.29, 32.64], [-7.21, 1.74, 32.6], [-6.91, 4.84, 30.1], [-8.54, 2.8, 30.66], [-5.53, 2.75, 30.75], [-9.9, 0.26, 30.27], [-4.49, 2.16, 40.97], [-3.0, 4.25, 40.98], [-0.45, 4.25, 40.99], [-1.73, 1.8, 41.3], [-1.73, 0.14, 38.96], [-3.05, 2.73, 38.97], [-0.4, 2.73, 38.98], [-4.49, 0.28, 39.01], [-4.49, 2.1, 36.93], [-3.07, 4.28, 36.91], [-0.38, 4.27, 36.91], [-1.72, 1.82, 36.86], [-1.71, 4.77, 34.84], [-3.3, 2.82, 34.91], [-0.14, 2.8, 34.9], [-4.57, 0.32, 34.87], [-4.51, 2.05, 32.9], [-3.23, 4.28, 32.83], [-0.19, 4.25, 32.8], [-1.74, 1.78, 33.06], [-1.73, 0.04, 30.99], [-3.03, 2.7, 30.93], [-0.58, 2.66, 30.9], [-4.22, 0.27, 30.34], [-15.56, 2.16, 40.97], [-14.08, 4.25, 40.98], [-11.52, 4.25, 40.99], [-12.8, 1.8, 41.3], [-12.8, 0.14, 38.96], [-14.12, 2.73, 38.97], [-11.47, 2.73, 38.98], [-15.57, 0.28, 39.01], [-15.57, 2.1, 36.93], [-14.15, 4.28, 36.91], [-11.45, 4.27, 36.91], [-12.8, 1.82, 36.86], [-12.76, 0.09, 34.74], [-14.05, 2.82, 34.74], [-11.43, 2.8, 34.71], [-15.48, 0.31, 34.86], [-15.57, 2.0, 32.87], [-14.1, 4.34, 32.62], [-11.46, 4.37, 32.59], [-12.83, 1.83, 32.41], [-13.08, 4.75, 30.15], [-14.73, 2.84, 30.73], [-11.12, 2.83, 30.69], [-15.84, 0.3, 30.33]], "largest_force_eV_per_A": 0.058}, "run_times": ["structure search with the learned potential PET-MAD and D3 (232 atoms): 547 s on 16 vCPUs (AMD EPYC).", "r²SCAN+rVV10 potentials and edges of a bulk crystal in our DFT code (8 atoms): 4 s on 16 vCPUs (AMD EPYC).", "HSE06 band edges of a bulk crystal in our DFT code (8 atoms): 5 s on 16 vCPUs (AMD EPYC).", "r²SCAN+rVV10 relaxation of a slab in our DFT code, 3 runs (72 to 232 atoms): 106 to 1,690 s each on 16 vCPUs (AMD EPYC).", "r²SCAN+rVV10 single point of a slab in our DFT code (232 atoms): 834 s on 60 vCPUs (Intel Xeon).", "r²SCAN+rVV10 single point of a slab in our DFT code, 2 runs (72 to 160 atoms): 101 to 126 s each on 16 vCPUs (AMD EPYC)."]}